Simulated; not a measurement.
{"property": "nucleation of a metal on a surface: a small cluster, flat against heaped", "metal": "Pt", "atoms": 6, "substrate": "bare RuAl(110)", "series": ["Pt clusters on bare RuAl(110), by the number of atoms", "Clusters of 6 atoms on bare RuAl(110), by the metal", "Clusters of 6 Pt atoms, by the substrate"], "slab": "The slab was cut from the bulk crystal, with 4 atomic layers. The lowest 2 are held at the bulk's places. Its cell has 64 atoms. In r²SCAN+rVV10 this slab is slightly lower with weak magnetic moments, which may be an artefact of the functional.", "method": "Plane-wave PAW DFT, with a dipole correction, a 3×3 k-mesh and 0.15 eV of Gaussian smearing, from which the energies are extrapolated to none. PBEsol (cutoff 420 eV) chose the structures. r²SCAN+rVV10 (570 eV) and RPBE (420 eV) relaxed those again wherever they give a value, with no wider search. All are on r²SCAN+rVV10's lattice. In the DFT code each final energy had a search for lower electronic states with collinear spins, which doesn't try every magnetic order. There is no spin–orbit, zero-point or thermal term, and no vibrations were calculated. The free atom is in each method's lowest state, which needn't be the real atom's.", "search": "The learned potentials PET-MAD-S v1.6.0 and PET-OMat-S v1.0.0 (with D3) and a third one relaxed 490 random, grown and altered starts, and any that split or came within 4.3 Å of its periodic image was dropped. PBEsol at 420 eV on a 2×2 k-mesh shifted off Γ began to relax 23 of their low structures, and went on with 8, of which 3 had the full settings. A potential also chose some of the relaxations' steps, but every structure here ends on DFT's own forces (at most 0.06 eV/Å, or 0.08 in the other relaxed methods).", "definitions": "A cluster is heaped if an atom sits on top of others, or stands over 1.2 Å above one and clearly further from the slab, so an upright one counts. Any other is called flat, and can be tilted, puckered or even three-dimensional. Either may be a saddle. One under which a bond of the slab has parted counts apart, as reacted. Reactions, alloying and defects weren't searched for. But for their difference, the energies are of the lower of flat and heaped, and a positive binding is a gain.", "known_errors": "This method missed our own marks against measurements. In r²SCAN+rVV10, dimers' binding on metals had a median error of 47% (0.09 eV; always guessing the measured median gives 34%), too strong in 6 of 14, with the right sign in 10 of 11 changes over 0.1 eV. Lone atoms' binding, nearly all on metals, had a median error of 26% (0.53 eV; always guessing the measured median gives 15%), too strong in 21 of 26, with the right sign in 48 of 62 changes over 0.1 eV. Whether the flat cluster of six is the lower gave the observed wetting in 50 of 59 pairs, and wrongly said 'wets' in 9 and 'does not wet' in 0, while guessing that metals alone are wetted gets 50. No nitride, silica or passivated face was among these. A search of twice the effort from another seed, on 25 random pairs of this sort, ended over 0.1 eV lower for 8 of 129 structures and as much higher for 1 (by at most 1.2 eV, or 11% of that one's binding against free atoms). It found 6 forms that the first hadn't, and missed 3. With a denser mesh (and a metal one layer thicker) or a wider sheet, the binding per atom of 12 clusters of four against free atoms moved by at most 0.09 eV (2%). Heaped less flat moved by at most 0.11 eV (10% of its mean size), but for one case whose new search missed the lowest heap, by 2.0 eV.", "doubts": ["Some of these results are doubtful; see the notes after them."], "energies_eV": {"heaped less flat, for the whole cluster (positive if flat is lower)": {"PBEsol": 1.06, "r²SCAN+rVV10": 1.2, "RPBE": 0.92}, "binding per atom, against lone adatoms": {"PBEsol": 0.3, "r²SCAN+rVV10": 0.23, "RPBE": 0.11}, "binding of the last atom, against a lone adatom": {"PBEsol": 0.49, "r²SCAN+rVV10": 0.33, "RPBE": 0.12}, "energy per atom over the bulk metal": {"PBEsol": 0.04, "r²SCAN+rVV10": 0.04, "RPBE": -0.14}, "binding per atom, against free atoms": {"PBEsol": 6.38, "r²SCAN+rVV10": 6.07, "RPBE": 4.97}, "binding against two clusters, of 4 and 2 atoms": {"PBEsol": 0.88, "r²SCAN+rVV10": 0.82, "RPBE": 0.46}, "binding against two clusters, of 3 and 3 atoms": {"PBEsol": 0.37, "r²SCAN+rVV10": 0.34, "RPBE": -0.02}}, "agreement_on_the_sign": {"heaped less flat, for the whole cluster (positive if flat is lower)": "all 3 methods agree", "binding per atom, against lone adatoms": "all 3 methods agree"}, "structures_in_PBEsol": {"surface_cell_ang": [[11.91, 0.0], [-5.95, 8.42]], "flat": {"shape": "planar", "raised_atoms": 0, "distances_between_neighbours_ang": [2.57, 2.62, 2.63, 2.63, 2.69, 2.7, 2.74, 2.81], "each_atom's_nearest_in_the_slab_ang": ["Ru 2.58, Al 2.64, Ru 2.69", "Al 2.41, Al 2.45, Ru 2.60", "Al 2.52, Ru 2.58, Ru 2.63", "Al 2.42, Ru 2.55, Ru 2.73", "Al 2.35, Ru 2.67", "Al 2.39, Ru 2.57, Ru 2.59"], "heights_over_the_clean_slab's_highest_atom_but_H_ang": [2.04, 1.81, 1.95, 2.0, 1.84, 1.91], "largest_move_of_a_slab_atom_but_H_ang": 0.24, "bader_charge_e": -3.67, "atoms'_Hirshfeld_moments_muB": [0.0, 0.0, 0.0, 0.0, 0.0, 0.0], "moment_of_the_cell_muB": 0.0, "work_function_eV": 5.04, "binding_within_the_cluster_lifted_off_and_frozen_eV": 19.55, "binding_of_that_frozen_cluster_to_the_slab_eV": 18.72, "distance_to_its_periodic_image_ang": 5.2, "atoms_from_its_middle_ang": ["Pt -0.82 0.82 0.11", "Pt 0.54 3.13 -0.12", "Pt 1.88 0.66 0.03", "Pt -0.65 -1.92 0.07", "Pt -2.92 -0.72 -0.08", "Pt 1.97 -1.97 -0.01"], "nearest_slab_atoms_ang": ["Al -4.15 -0.92 -2.07", "Al 1.99 -0.74 -2.06", "Al 2.14 3.45 -1.90", "Al -0.98 -0.73 -2.02", "Al -1.16 3.35 -1.86", "Ru 0.54 -3.02 -1.90", "Ru 3.45 -2.94 -1.87", "Ru 0.51 1.37 -2.03", "Ru 3.56 1.29 -1.89", "Ru -2.60 1.25 -1.85", "Ru -2.43 -2.88 -1.77", "Ru 0.41 5.38 -1.86"]}, "heaped": {"shape": "three-dimensional", "raised_atoms": 1, "distances_between_neighbours_ang": [2.6, 2.6, 2.63, 2.63, 2.63, 2.64, 2.67, 2.67, 2.73, 2.89], "each_atom's_nearest_in_the_slab_ang": ["Al 2.43, Ru 2.56, Ru 2.56", "Al 2.44, Ru 2.56, Ru 2.57", "Al 2.50, Ru 2.55, Ru 2.64", "Al 2.34", "Al 2.50, Ru 2.54, Ru 2.64", "Al 4.08"], "heights_over_the_clean_slab's_highest_atom_but_H_ang": [1.9, 1.91, 1.99, 1.85, 1.99, 3.73], "largest_move_of_a_slab_atom_but_H_ang": 0.21, "bader_charge_e": -2.89, "atoms'_Hirshfeld_moments_muB": [0.0, 0.0, 0.0, 0.0, 0.0, 0.0], "moment_of_the_cell_muB": 0.0, "work_function_eV": 5.01, "binding_within_the_cluster_lifted_off_and_frozen_eV": 20.34, "binding_of_that_frozen_cluster_to_the_slab_eV": 16.87, "distance_to_its_periodic_image_ang": 6.5, "atoms_from_its_middle_ang": ["Pt -1.92 1.36 -0.32", "Pt -1.91 -1.36 -0.32", "Pt 0.76 -1.44 -0.24", "Pt 2.91 0.00 -0.38", "Pt 0.75 1.44 -0.24", "Pt -0.59 0.00 1.50"], "nearest_slab_atoms_ang": ["Al 4.11 0.00 -2.38", "Al -2.02 0.00 -2.34", "Al 0.96 0.00 -2.27", "Ru -0.53 2.26 -2.28", "Ru -0.53 -2.25 -2.28", "Ru -3.50 2.14 -2.18", "Ru -3.50 -2.14 -2.18", "Ru 2.49 -2.09 -2.12", "Ru 2.49 2.09 -2.12", "Al 1.03 -4.20 -2.16", "Al 1.03 4.21 -2.16"]}}, "lone_adatom": {"binding_against_the_free_atom_eV": {"PBEsol": 6.08, "r²SCAN+rVV10": 5.84, "RPBE": 4.86}, "in_PBEsol": {"each_atom's_nearest_in_the_slab_ang": ["Al 2.39, Al 2.39, Ru 2.65, Ru 2.65"], "heights_over_the_clean_slab's_highest_atom_but_H_ang": [1.72], "largest_move_of_a_slab_atom_but_H_ang": 0.16, "bader_charge_e": -1.08, "atoms'_Hirshfeld_moments_muB": [0.0], "moment_of_the_cell_muB": 0.0, "work_function_eV": 4.68}}, "free_atom's_unpaired_electrons": {"PBEsol": 2.0, "r²SCAN+rVV10": 2.0, "RPBE": 2.0}, "bulk_metal_cohesive_energy_eV": {"PBEsol": 6.41, "r²SCAN+rVV10": 6.11, "RPBE": 4.83}, "clean_slab_in_PBEsol": {"work_function_eV": 4.78}, "other_runs": "Those of the lone adatom, the clean slab and the other references are in this pair's record of two atoms, and each smaller cluster's in its own.", "notes_on_the_results": {"doubts": ["With 4, 5 and 6 Pt a learned potential gave a lower structure that came too near its periodic image, such as an endless chain, so a larger cell may hold a lower and longer shape.", "The program questioned the state or energy of the flat cluster in r²SCAN+rVV10 (unconfirmed_state), the free atom in PBEsol (fractionally_occupied_shell) and the clean slab in r²SCAN+rVV10 (lower_energy_magnetic_state).", "The clean slab is magnetic in r²SCAN+rVV10, which may be an artefact, and the energies there include whatever of that magnetism the metal quenches."]}, "run_times": ["relaxations with a learned potential, and not DFT, 5 runs (70 atoms): 1 to 17 s each on one shared H100.", "search for a cluster's structures on the learned potential PET-MAD-S v1.6.0 (70 atoms): 458 s on 8 vCPUs (AMD EPYC).", "search for a cluster's structures on the learned potential PET-OMat-S v1.0.0 (70 atoms): 231 s on 8 vCPUs (Intel Xeon).", "PBEsol points of a first look at a cluster, in the DFT code, 10 runs (70 atoms): 9 to 21 s each on one H100.", "PBEsol points of a first look at a cluster (first steps chosen on PET-MAD-S v1.6.0, corrected to them), in the DFT code, 8 runs (70 atoms): 17 to 26 s each on one H100.", "PBEsol points of a first look at a cluster (first steps chosen on PET-OMat-S v1.0.0, corrected to them), in the DFT code, 5 runs (70 atoms): 15 to 20 s each on one H100.", "PBEsol points that relax a cluster (first steps chosen on PET-MAD-S v1.6.0, corrected to them), in the DFT code (70 atoms): 15 s on one H100.", "PBEsol points that relax a cluster, with the search for lower states, in the DFT code, 2 runs (70 atoms): 19 to 20 s each on one H100.", "PBEsol points that relax a cluster, with the search for lower states (first steps chosen on PET-OMat-S v1.0.0, corrected to them), in the DFT code (70 atoms): 25 s on one H100.", "r²SCAN+rVV10 points that relax a cluster, with the search for lower states, in the DFT code, 2 runs (70 atoms): 55 to 105 s each on one H100.", "RPBE points that relax a cluster, with the search for lower states, in the DFT code, 2 runs (70 atoms): 21 to 28 s each on one H100.", "PBEsol single points of a cluster lifted off its slab, with the search for lower states, in the DFT code, 2 runs (6 atoms): 11 to 12 s each on one H100."]}